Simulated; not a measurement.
{"reaction": "Ru(CH2CHCH2)2(cod) + SiH4 → Ru(CH2CHCH2)(SiH3)(cod) + CH3CHCH2", "what": "Silylation in the gas: the SiH3 of SiH4 takes the place of CH2CHCH2 on Ru, and that leaves with its H.", "abbreviations": {"cod": "1,5-cyclooctadiene, C8H12", "CH2CHCH2": "allyl"}, "about": "One reaction of two uncharged molecules in the gas. The first is a precursor for atomic layer or chemical vapour deposition, a fragment of one or the product of its earlier exchanges, and the other a co-reactant, etchant, by-product or radical that it may meet. Such reactions run where doses overlap, and are only analogues of those on a surface. The reaction was listed by rule, so the same pair may react faster in another way, and its molecules may never have been made. Each is taken as a monomer, though some, such as BH3 and many of Al's, dimerise. Formulas show which atoms are joined, and no multiple bonds.", "method": {"program": "PySCF 2.15.1, in Gaussian basis sets with density fitting. Elements beyond Kr have scalar-relativistic core potentials, and lighter ones no relativity.", "search": "The learned potential OrbMol-v2 searched each molecule's shapes, conformers and spins. It sought the path from random guesses with the bonds half made, and by drawing the free molecules together, and followed each saddle down on both sides. Isomers of one complex are taken to interconvert freely.", "structures": "The lowest few forms of each molecule and the lowest path's saddles were relaxed in ωB97X-D3(BJ), in def2-TZVP with def2-SVP on C and H. So were that path's intermediates, and the reactants' complex and the deepest one where the potential binds them by over 34 kJ/mol, in one whole spin. That functional also gave the harmonic vibrations (by finite differences), the dipoles, the Mayer bond orders and the Hirshfeld charges, whose free atoms are spherical, spin-restricted Hartree–Fock ones.", "energies": "Single points on those structures in def2-TZVPD, with no counterpoise correction. ωB97M-V is the main method, and each molecule has the spin that is lowest in it. Open shells are unrestricted, and so is a singlet saddle, pair's complex or molecule with a partly filled d shell, where ωB97X-D3(BJ) finds that lower. Those states were tested for stability only in that functional, from which the others start. The d⁰ molecules of Cr, Ru and Os were tested too, unless a doubt says otherwise, but are taken as open shells only where all four functionals prefer that by 8 kJ/mol or more, since exact exchange favours it. Other singlet molecules are restricted and untested. r²SCAN has no exact exchange, and usually puts barriers too low. Spin–orbit coupling is left out, but for the levels of free O, OH and halogen atoms, which are from separate first-order PBE0 runs in our DFT code.", "thermal_terms": "Ideal gases at 1 bar, of rigid rotors with unscaled harmonic vibrations, each in one conformer. The entropy of modes under about 100 cm⁻¹ is damped by Grimme's formula. All the methods share these terms.", "rates": "Transition-state theory from the free reactants over each saddle, with Eckart's tunnelling. That is in series with their meeting, as hard spheres 5 Å across, and with the products' parting, by detailed balance with such a meeting (or for a single product, with its falling apart at kT/h). They're forward rates, in the limit of high pressure, with any complex in a steady state. An error of 10 kJ/mol changes one eightfold at 300 °C. The shared entropies' error can be tenfold too, and isn't in the spread."}, "known_errors": ["Against measurements on small molecules, ωB97M-V missed three of our five marks. Its reaction enthalpies are off by 7 kJ/mol on average (8%) in 27 cases with no transition metal, which passed, and by 20 (24%) in 14 with one, which missed. Its 16 rates of abstraction are off threefold on average, which passed. Its 12 other rates are off twentyfold, and their changes between like cases by 106%, which missed. The worst are its only two of transition metals: Ti(NMe2)4 with NH3 is ten million times too slow, for no known reason, and Fe(CO)4 with H2, which changes spin, 20,000 times too fast. Its 20 activation energies are off by 7 kJ/mol (42%), which missed. In that order CCSD(T), which lacks that Ti case, is off by 6%, 16%, elevenfold, eightfold and 21%. Four more cases have no calculated rate. Nearly all the rates are of silanes and germanes, and none is of Mo, W, Ru, Rh or Ir, nor of an exchange between centres, a silylation, an addition to an oxo or a transfer of O.", "In 47 random cases with a rate, most of them small, a separate search from other random starts gave one over ten times higher in 1 (2%), by 300,000 times, and over ten times lower in 2.", "DFT refines only the potential's lowest saddle for a stage, unless that fails. "], "molecules": {"Ru(CH2CHCH2)2(cod)": {"spin": "singlet", "reacting_bonds": ["Ru–C 2.17 Å, order 0.49; summed over that group's 3 donor atoms, 1.85"], "charges_e": ["Ru +0.40"], "dipole_D": 0.11, "symmetry_number": 2}, "SiH4": {"spin": "singlet", "reacting_bonds": ["H–Si 1.48 Å, order 0.96"], "dipole_D": 0.0, "symmetry_number": 12}, "Ru(CH2CHCH2)(SiH3)(cod)": {"spin": "singlet", "reacting_bonds": ["Ru–Si 2.30 Å, order 1.05"], "charges_e": ["Ru +0.31"], "dipole_D": 3.06, "symmetry_number": 1}, "CH3CHCH2": {"spin": "singlet", "reacting_bonds": ["H–C 1.10 Å, order 0.96"], "dipole_D": 0.39, "symmetry_number": 1}}, "reaction_enthalpy_at_298_K_kJ_mol": {"ωB97M-V": 22.3, "PW6B95-D3(BJ)": 15.7, "PBE0-D3(BJ)": 10.2, "r²SCAN-D4": 15.9, "range": "12.1 kJ/mol, 76% of their mean size", "signs": "agree"}, "of_which_zero_point_kJ_mol": -0.8, "reaction_entropy_at_298_K_J_mol_K": 69.4, "ωB97M-V_reaction_free_energy_at_1_bar_kJ_mol": {"100 °C": -3.4, "200 °C": -9.9, "300 °C": -16.5, "400 °C": -22.9}, "paths": [{"whole_spin": "singlet", "tries": 184, "path": "The lowest found. A lower one may exist.", "stages": [{"saddle_between": "the reactants' complex and the products' complex, by descents on the potential, whose saddle is like this one", "imaginary_mode_cm-1": "547i", "enthalpy_over_the_free_reactants_at_298_K_kJ_mol": {"ωB97M-V": 72.7, "PW6B95-D3(BJ)": 74.9, "PBE0-D3(BJ)": 62.4, "r²SCAN-D4": 75.6, "range": "13.2 kJ/mol, 18% of their mean size", "signs": "agree"}, "of_which_zero_point_kJ_mol": 2.4, "entropy_at_298_K_J_mol_K": -129.5, "parting": ["Ru–C 2.25 Å, order 0.69; summed over that group's 3 donor atoms, 0.75", "H–Si 1.78 Å, order 0.34"], "forming": ["Ru–Si 2.45 Å, order 0.70", "H–C 1.65 Å, order 0.21"], "other_bonds_between_the_two": ["Ru–H 1.60 Å, order 0.41", "C–Si 2.80 Å, order 0.12"], "charge_on_the_first_reactants_atoms_e": 0.12, "structure_Å": "Ru 0.00 0.00 0.00; C -1.66 -3.76 0.92; H -1.95 -4.38 1.77; H -1.13 -4.26 0.10; C -1.95 -2.46 0.87; H -2.50 -2.02 1.71; C -1.61 -1.54 -0.26; H -1.18 -2.12 -1.09; H -2.54 -1.07 -0.62; C -0.67 1.58 -1.38; H -1.66 2.05 -1.28; H 0.16 2.29 -1.44; C -0.62 0.34 -2.06; H -1.57 -0.14 -2.31; C 0.57 -0.43 -2.12; H 1.53 0.03 -2.34; H 0.47 -1.46 -2.47; C 2.02 0.92 -0.09; H 2.06 1.53 -0.99; C 1.36 1.51 1.00; H 0.97 2.52 0.84; C 1.65 1.16 2.44; H 0.91 1.65 3.08; H 2.63 1.60 2.73; C 1.63 -0.35 2.70; H 2.65 -0.77 2.66; H 1.27 -0.54 3.72; C 0.75 -1.13 1.72; H -0.10 -1.64 2.18; C 1.24 -1.71 0.54; H 0.74 -2.62 0.20; C 2.66 -1.55 0.05; H 3.34 -2.20 0.64; H 2.71 -1.94 -0.98; C 3.15 -0.10 0.07; H 3.70 0.12 1.00; H 3.87 0.06 -0.75; Si -1.41 1.40 1.44; H -2.87 1.36 1.11; H -1.34 1.07 2.90; H -1.42 -0.23 0.72; H -1.07 2.84 1.32"}], "lowest_complexes_found": [{"what": "the products' complex", "enthalpy_over_the_free_reactants_at_298_K_kJ_mol": {"ωB97M-V": -34.8, "PW6B95-D3(BJ)": -35.1, "PBE0-D3(BJ)": -41.5, "r²SCAN-D4": -22.8, "range": "18.7 kJ/mol, 56% of their mean size", "signs": "agree"}, "entropy_at_298_K_J_mol_K": -143.5, "parting": ["Ru–C 2.19 Å, order 0.68; summed over that group's 3 donor atoms, 1.14", "H–Si 2.67 Å, order 0.00"], "forming": ["Ru–Si 2.43 Å, order 0.79", "H–C 1.10 Å, order 0.95"], "other_bonds_between_the_two": ["C–Si 2.64 Å, order 0.20", "C–Si 2.70 Å, order 0.14"], "charge_on_the_first_reactants_atoms_e": 0.14}]}], "rates": {"°C": [100, 200, 300, 400], "log10_rate_constant_cm3_per_molecule_and_s": {"ωB97M-V": [-23.3, -21.1, -19.6, -18.6], "PW6B95-D3(BJ)": [-23.7, -21.4, -19.8, -18.7], "PBE0-D3(BJ)": [-21.9, -20.0, -18.7, -17.8], "r²SCAN-D4": [-23.8, -21.4, -19.9, -18.8], "range": [1.9, 1.4, 1.2, 1.0]}, "ωB97M-V_log10_chance_per_collision": [-14.0, -11.8, -10.3, -9.3], "ωB97M-V_limited_at_300_°C_by": "a saddle", "ωB97M-V_tunnelling_factor_at_the_highest_saddle": [1.2, 1.1, 1.1, 1.1]}, "doubts": ["Some of these results are doubtful; see the notes after them."], "notes_on_the_results": {"doubts": ["On the potential the singlet saddle's descent towards the reactants stops in a strained form, about 44 kJ/mol over them. The way between the two wasn't sought, so the barrier may be higher."]}, "run_times": ["search over shapes, conformers and spins, with the learned potential OrbMol-v2, 2 runs (33 to 37 atoms): 225 to 252 s each on 16 vCPUs (AMD EPYC).", "ωB97X-D3(BJ) relaxations and vibrations, and single points in four functionals, in PySCF, 2 runs (33 to 37 atoms): 7,292 to 7,567 s each on 16 vCPUs (AMD EPYC).", "search over shapes, conformers and spins, with the learned potential OrbMol-v2, 2 runs (5 to 9 atoms): 13 to 29 s each on 4 vCPUs (AMD EPYC, Intel Xeon).", "ωB97X-D3(BJ) relaxations and vibrations, and single points in four functionals, in PySCF, 2 runs (5 to 9 atoms): 24 to 117 s each on 4 vCPUs (AMD EPYC).", "search for a reaction's path, with the learned potential OrbMol-v2, 2 runs (42 atoms): 3,728 to 3,877 s each on 16 vCPUs (AMD EPYC).", "ωB97X-D3(BJ) saddle search and vibrations, and single points in four functionals, in PySCF (42 atoms): 13,371 s on 16 vCPUs (AMD EPYC).", "ωB97X-D3(BJ) relaxation of a complex, its vibrations, and single points in four functionals, in PySCF (42 atoms): 19,733 s on 16 vCPUs (AMD EPYC)."]}